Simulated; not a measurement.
{"subject": "Diffusion of C along the Σ5 (210)[001] symmetric tilt boundary of W (bcc)", "series": ["Solutes and the host's own atoms diffusing along the Σ5 (210)[001] symmetric tilt boundary of W (bcc), in which the moving element changes", "Diffusion of C along grain boundaries of W (bcc), in which the boundary changes", "Diffusion of C along the Σ5 (210)[001] symmetric tilt boundary of metals, in which the host changes"], "method": "Plane-wave PAW r²SCAN, at a cutoff of 390 eV, with no spin–orbit coupling, zero-point energy, tunnelling or entropy. The periodic cell has 146 sites and one defect, 7.1 Å from its images. Its size is fixed, as are the atoms at its second boundary, 13.2 Å away. The perfect crystal's cell has 128 sites, and meshes that are about as dense. A learned potential proposed the defect's forms and the hops between them, some of several atoms at once, within about 4.5 Å of the boundary. An optimiser of ours then relaxed on r²SCAN's forces the forms that might be lowest, and the forms and saddles of the lowest routes, aiming at 0.03 eV/Å, on 4 k-points and with a Gaussian smearing of 0.25 eV. Those runs had no spin. Hops in which atoms pass from site to site in a ring round the cell were left out. Each relaxed hop was traced from end to end, in steps that move no atom by more than about 1 Å, so a short one may have no points but its ends and its top. No frequencies were calculated. Each energy is a single point on 24 k-points, with a search for lower electronic states, extrapolated from a smearing of 0.15 eV. There the program solves a few k-points and interpolates to the rest, and the search's trials take a coarser mesh. The other methods are such single points on r²SCAN's deciding structures, on 24 k-points, scaled to their own volume of W: PBEsol (390 eV, lengths × 0.9952) and RPBE (390 eV, lengths × 1.0091). Lengths, charges and moments are r²SCAN's. A route is a chain of hops that carries C on without end, at least partly along the named direction, and its migration barrier is its highest point over that defect's lowest form. Each activation energy counts from the lowest state in its own cell, so where the boundary binds the mover it can have a higher one than the crystal and still carry more. An activation energy adds the cost of forming that defect from the lowest state of C in the same cell, with the host's atoms taken from or given to the perfect crystal. C was made to travel only as an interstitial.", "known_errors": "In random cases without a gap, a second search, twice as hard and on another potential, changed the easiest direction's value by 0.03 eV on average (2% of the mean value), and by over 0.1 eV in 4 of 32, and the other direction's by 0.02 eV on average (1% of the mean value), and by over 0.1 eV in 3 of 32. In tests, mostly of metals' grain boundaries, a new search in a cell of about twice the area changed the easiest direction's value by 0.15 eV on average (8% of the mean value), and by over 0.1 eV in 7 of 12, and the other direction's by 0.13 eV on average (6% of the mean value), and by over 0.1 eV in 3 of 11. One ordered boundary or interface at 0 K isn't a real one, which is more disordered and has many routes.", "lab_check": "This sort missed its lab check, of activation energies in metals. Differences between guests in one metal were off by 0.41 eV, or 148% of their measured size. Differences between metals' self-diffusion were off by 0.50 eV, or 54% of their measured size. Most guests' measurements are of the triple product, which includes segregation, and were compared with the route's top over the guest in the perfect crystal. The median of three of our higher-energy boundaries stood for a polycrystal. Each was taken in its easiest direction, though a real polycrystal needs the harder ones too.", "clean_boundary": {"method": "r²SCAN", "crystal": "bcc", "sigma": 5, "disorientation_deg": 36.87, "energy_J_m2": 2.856, "excess_volume_A": 0.3, "work_of_separation_J_m2": 5.21, "roomiest_hole_radius_A": 2.09, "roomiest_hole_radius_in_the_bulk_A": 1.77, "repeat_in_coincidence_cells": 4, "found_by": "A search of 7,752 trials on interatomic potentials, ranked by the learned PET-MAD, varied the grains' slide, the boundary's number of atoms and its repeat, at the crystal's composition. r²SCAN relaxed the lowest candidates, and this is the lowest of those that ended soundly, or the simplest that ties with it. Another form lies within 3% of its energy."}, "doubts": ["Some of these results are doubtful; see the notes after them."], "in_the_perfect_crystal": [{"defect": "C on a site", "searched": {"PET-MAD": {"starts": 5, "forms": 1}, "r²SCAN": {"forms": 1}}, "forms": [{"form": "A", "C": {"neighbours_A": {"W": [2.12, 2.14, 2.14, 2.14, 2.14]}, "next_atom_beyond_those_A": 3.44, "Voronoi_volume_A3": 13.2, "from_the_nearest_W_site_A": 1.32, "Bader_charge_e": -1.48}, "over_the_lowest_form_eV": {"r²SCAN": 0.0}}], "lowest_form_over_the_lowest_state_of_C_here_eV": {"r²SCAN": 1.44, "PBEsol": 1.27, "RPBE": 1.24}}, {"defect": "C as an interstitial", "searched": {"PET-MAD": {"starts": 18, "forms": 1, "paths": 8}, "r²SCAN": {"forms": 1, "paths": 1}}, "forms": [{"form": "A", "C": {"neighbours_A": {"W": [1.93, 1.93, 2.2, 2.2, 2.2, 2.2]}, "next_atom_beyond_those_A": 3.55, "Voronoi_volume_A3": 9.3, "Bader_charge_e": -1.72}, "over_the_lowest_form_eV": {"r²SCAN": 0.0}}], "lowest_form_over_the_lowest_state_of_C_here_eV": {"r²SCAN": 0.0, "PBEsol": 0.0, "RPBE": 0.0}, "main_hops": [{"hop": 1, "between_forms": ["A", "A"], "atoms_that_move_A": [["C", 1.58]], "C_at_the_top": {"neighbours_A": {"W": [1.98, 1.98, 1.98, 1.99]}, "next_atom_beyond_those_A": 2.84, "Voronoi_volume_A3": 10.2, "Bader_charge_e": -1.51}, "top_over_its_two_ends_eV": {"r²SCAN": [1.61, 1.61]}, "top_over_the_lowest_form_eV": {"r²SCAN": 1.61}}], "lowest_route_in_any_direction": {"hops_in_a_repeat": 2, "repeat_A": 3.17, "highest_hop": 1, "migration_barrier_eV": {"r²SCAN": 1.61, "PBEsol": 1.56, "RPBE": 1.48}}}], "at_the_boundary": [{"defect": "C on a site", "searched": {"PET-MAD": {"starts": 41, "forms": 24}, "r²SCAN": {"forms": 2}}, "forms": [{"form": "A", "C": {"height_A": 1.05, "neighbours_A": {"W": [2.24, 2.24, 2.26, 2.26, 2.31, 2.33, 2.35, 2.42]}, "next_atom_beyond_those_A": 3.32, "Voronoi_volume_A3": 10.2, "from_the_nearest_W_site_A": 1.24, "Bader_charge_e": -1.6}, "host_atoms_well_off_their_sites": 2, "over_the_lowest_form_eV": {"r²SCAN": 0.0}}]}, {"defect": "C as an interstitial", "searched": {"PET-MAD": {"starts": 224, "forms": 84, "paths": 532}, "r²SCAN": {"forms": 18, "paths": 14, "further_tops_looked_at": 27}}, "forms": [{"form": "A", "C": {"height_A": 0.65, "neighbours_A": {"W": [2.11, 2.12, 2.12, 2.12, 2.14, 2.23]}, "next_atom_beyond_those_A": 3.24, "Voronoi_volume_A3": 10.1, "Bader_charge_e": -1.72}, "over_the_lowest_form_eV": {"r²SCAN": 0.0}}, {"form": "B", "C": {"height_A": 0.64, "neighbours_A": {"W": [2.11, 2.11, 2.12, 2.12, 2.14, 2.23]}, "next_atom_beyond_those_A": 3.25, "Voronoi_volume_A3": 10.1, "Bader_charge_e": -1.72}, "over_the_lowest_form_eV": {"r²SCAN": 0.04}}, {"form": "C", "C": {"height_A": 1.18, "neighbours_A": {"W": [2.21, 2.23, 2.23, 2.23, 2.24, 2.29, 2.29, 2.66]}, "next_atom_beyond_those_A": 3.31, "Voronoi_volume_A3": 10.0, "Bader_charge_e": -1.62}, "over_the_lowest_form_eV": {"r²SCAN": 0.07}}, {"form": "D", "C": {"height_A": 0.64, "neighbours_A": {"W": [2.11, 2.11, 2.11, 2.12, 2.14, 2.23]}, "next_atom_beyond_those_A": 3.24, "Voronoi_volume_A3": 10.1, "Bader_charge_e": -1.72}, "host_atoms_well_off_their_sites": 3, "over_the_lowest_form_eV": {"r²SCAN": 0.08}}, {"form": "E", "C": {"height_A": 0.49, "neighbours_A": {"W": [2.05, 2.06, 2.18, 2.18, 2.27, 2.33]}, "next_atom_beyond_those_A": 3.34, "Voronoi_volume_A3": 10.8, "Bader_charge_e": -1.65}, "over_the_lowest_form_eV": {"r²SCAN": 0.25}}, {"form": "F", "C": {"height_A": 0.49, "neighbours_A": {"W": [2.05, 2.06, 2.17, 2.18, 2.28, 2.34]}, "next_atom_beyond_those_A": 3.34, "Voronoi_volume_A3": 10.8, "Bader_charge_e": -1.65}, "host_atoms_well_off_their_sites": 4, "over_the_lowest_form_eV": {"r²SCAN": 0.27}}, {"form": "G", "C": {"height_A": 2.22, "neighbours_A": {"W": [2.01, 2.06, 2.16, 2.18, 2.19, 2.21]}, "next_atom_beyond_those_A": 3.43, "Voronoi_volume_A3": 9.9, "Bader_charge_e": -1.71}, "over_the_lowest_form_eV": {"r²SCAN": 0.71}}, {"form": "H", "C": {"height_A": 1.77, "neighbours_A": {"W": [2.07, 2.07, 2.07, 2.12, 2.12]}, "next_atom_beyond_those_A": 3.37, "Voronoi_volume_A3": 11.4, "Bader_charge_e": -1.57}, "host_atoms_well_off_their_sites": 1, "over_the_lowest_form_eV": {"r²SCAN": 1.05}}, {"form": "I", "C": {"height_A": 1.07, "neighbours_A": {"W": [1.95, 1.95, 2.1, 2.13, 2.15]}, "next_atom_beyond_those_A": 3.3, "Voronoi_volume_A3": 10.7, "Bader_charge_e": -1.59}, "over_the_lowest_form_eV": {"r²SCAN": 1.78}}], "lowest_form_over_the_lowest_state_of_C_here_eV": {"r²SCAN": 0.0, "PBEsol": 0.0, "RPBE": 0.0}, "main_hops": [{"hop": 1, "between_forms": ["B", "E"], "atoms_that_move_A": [["C", 2.17]], "C_at_the_top": {"height_A": 0.06, "neighbours_A": {"W": [2.06, 2.06, 2.11, 2.13]}, "next_atom_beyond_those_A": 2.72, "Voronoi_volume_A3": 11.6, "Bader_charge_e": -1.46}, "top_over_its_two_ends_eV": {"r²SCAN": [1.05, 0.84]}, "top_over_the_lowest_form_eV": {"r²SCAN": 1.09}}, {"hop": 2, "between_forms": ["A", "E"], "atoms_that_move_A": [["C", 1.73], ["W", 0.82]], "C_at_the_top": {"height_A": 0.01, "neighbours_A": {"W": [2.1, 2.1, 2.11, 2.11]}, "next_atom_beyond_those_A": 2.69, "Voronoi_volume_A3": 11.5, "Bader_charge_e": -1.46}, "top_over_its_two_ends_eV": {"r²SCAN": [1.13, 0.88]}, "top_over_the_lowest_form_eV": {"r²SCAN": 1.13}}, {"hop": 3, "between_forms": ["A", "F"], "atoms_that_move_A": [["C", 1.74], ["W", 0.83]], "C_at_the_top": {"height_A": 0.06, "neighbours_A": {"W": [2.04, 2.04, 2.13, 2.16]}, "next_atom_beyond_those_A": 2.68, "Voronoi_volume_A3": 11.7, "Bader_charge_e": -1.47}, "top_over_its_two_ends_eV": {"r²SCAN": [1.13, 0.86]}, "top_over_the_lowest_form_eV": {"r²SCAN": 1.13}}, {"hop": 4, "between_forms": ["B", "B"], "atoms_that_move_A": [["C", 2.06], ["W", 1.14], ["W", 0.94], ["W", 0.94], ["W", 0.87], ["W", 0.87]], "C_at_the_top": {"height_A": 0.05, "neighbours_A": {"W": [2.04, 2.04, 2.14, 2.17]}, "next_atom_beyond_those_A": 2.66, "Voronoi_volume_A3": 11.7, "Bader_charge_e": -1.47}, "top_over_its_two_ends_eV": {"r²SCAN": [1.09, 1.09]}, "top_over_the_lowest_form_eV": {"r²SCAN": 1.13}}, {"hop": 5, "between_forms": ["H", "D"], "atoms_that_move_A": [["C", 1.47], ["W", 1.0]], "C_at_the_top": {"height_A": 1.33, "neighbours_A": {"W": [1.99, 2.0, 2.22, 2.25]}, "next_atom_beyond_those_A": 2.52, "Voronoi_volume_A3": 11.2, "Bader_charge_e": -1.58}, "top_over_its_two_ends_eV": {"r²SCAN": [0.35, 1.32]}, "top_over_the_lowest_form_eV": {"r²SCAN": 1.4}}, {"hop": 6, "between_forms": ["G", "H"], "atoms_that_move_A": [["C", 2.0]], "C_at_the_top": {"height_A": 2.23, "neighbours_A": {"W": [1.97, 1.99, 2.25]}, "next_atom_beyond_those_A": 2.54, "Voronoi_volume_A3": 11.7, "Bader_charge_e": -1.43}, "top_over_its_two_ends_eV": {"r²SCAN": [1.25, 0.91]}, "top_over_the_lowest_form_eV": {"r²SCAN": 1.96}}, {"hop": 7, "between_forms": ["G", "I"], "atoms_that_move_A": [["C", 1.35]], "C_at_the_top": {"height_A": 1.42, "neighbours_A": {"W": [1.99, 2.0, 2.02, 2.14, 2.45]}, "next_atom_beyond_those_A": 2.91, "Voronoi_volume_A3": 11.0, "Bader_charge_e": -1.53}, "top_over_its_two_ends_eV": {"r²SCAN": [1.25, 0.19]}, "top_over_the_lowest_form_eV": {"r²SCAN": 1.97}}, {"hop": 8, "between_forms": ["I", "C"], "atoms_that_move_A": [["C", 1.78]], "C_at_the_top": {"height_A": 0.99, "neighbours_A": {"W": [1.96, 1.97, 2.07, 2.1]}, "next_atom_beyond_those_A": 2.63, "Voronoi_volume_A3": 10.7, "Bader_charge_e": -1.54}, "top_over_its_two_ends_eV": {"r²SCAN": [0.3, 2.01]}, "top_over_the_lowest_form_eV": {"r²SCAN": 2.08}}], "lowest_route_along_[001]": {"hops_in_a_repeat": 11, "repeat_A": {"[001]": 12.68, "[1-20]": 0.0}, "highest_hop": 4, "migration_barrier_eV": {"r²SCAN": 1.13, "PBEsol": 1.13, "RPBE": 1.06}}, "lowest_route_along_[1-20]": {"highest_hop": 8, "migration_barrier_eV": {"r²SCAN": 2.08, "PBEsol": 2.04, "RPBE": 1.87}}}], "result": {"in the perfect crystal": {"carried_in_r²SCAN_by": "C as an interstitial", "activation_energy_eV": {"r²SCAN": 1.61, "PBEsol": 1.56, "RPBE": 1.48}}, "along [001]": {"carried_in_r²SCAN_by": "C as an interstitial", "activation_energy_eV": {"r²SCAN": 1.13, "PBEsol": 1.13, "RPBE": 1.06}}, "along [1-20]": {"carried_in_r²SCAN_by": "C as an interstitial", "activation_energy_eV": {"r²SCAN": 2.08, "PBEsol": 2.04, "RPBE": 1.87}}, "segregation_energy_eV_negative_if_bound": {"r²SCAN": -2.87, "PBEsol": -2.76, "RPBE": -2.61}, "easiest_top_over_the_lowest_state_in_the_perfect_crystal_eV": {"r²SCAN": -1.74, "PBEsol": -1.63, "RPBE": -1.55}, "easiest_direction_less_the_perfect_crystal_eV": {"r²SCAN": -0.48, "PBEsol": -0.43, "RPBE": -0.42}, "agreement": "The methods agree on the sign. In r²SCAN, PBEsol and RPBE the activation energy is lower along the boundary. They span 0.06 eV, or 12% of the largest.", "with_the_segregation_energy_counted": {"about": "That difference plus the segregation energy is the change in the activation energy of the flux of C, while it's dilute and in equilibrium with the perfect crystal. A strongly bound one soon fills its sites, and then gains less.", "easiest_direction_less_the_perfect_crystal_eV": {"r²SCAN": -3.35, "PBEsol": -3.19, "RPBE": -3.03}, "agreement": "The methods agree on the sign. In r²SCAN, PBEsol and RPBE that flux has a lower activation energy along the boundary. They span 0.32 eV, or 10% of the largest."}, "log10_rates": {"about": "The common logarithm of (kT/h) exp(−E/kT), per second, with that activation energy as E. The prefactor is assumed, and entropies and correlation are left out, so it may be off by a few powers of ten.", "at_100_C": {"easiest direction": {"r²SCAN": -2.4, "PBEsol": -2.4, "RPBE": -1.4, "spread": 1.0}, "perfect crystal": {"r²SCAN": -8.9, "PBEsol": -8.2, "RPBE": -7.1, "spread": 1.8}}, "at_400_C": {"easiest direction": {"r²SCAN": 4.7, "PBEsol": 4.7, "RPBE": 5.2, "spread": 0.5}, "perfect crystal": {"r²SCAN": 1.1, "PBEsol": 1.5, "RPBE": 2.1, "spread": 1.0}}}}, "structures": {"of": "C as an interstitial, at the boundary, relaxed in r²SCAN", "cell_A": [[12.676, 0.0, 0.0], [0.0, 7.0861, 0.0], [0.0, 0.0, 26.4684]], "boundary_at_z_A": 13.23, "symbols": "W W W W W W W W W W W W W W W W W W W W W W W W W W W W W W W W W W W W W W W W W W W W W W W W W W W W W W W W W W W W W W W W W W W W W W W W W W W W W W W W W W W W W W W W W W W W W W W W W W W W W W W W W W W W W W W W W W W W W W W W W W W W W W W W W W W W W W W W W W W W W W W W W W C", "lowest_form_A": [[3.17, 1.64, 0.0], [10.77, 1.75, 0.14], [0.67, 1.76, 0.32], [5.54, 4.14, 1.03], [8.75, 4.18, 1.05], [2.37, 4.17, 1.06], [11.91, 4.21, 1.06], [7.13, 6.47, 1.43], [4.02, 6.43, 1.46], [10.3, 6.39, 1.52], [0.83, 6.36, 1.56], [5.5, 6.36, 24.9], [8.72, 6.39, 24.95], [2.32, 6.43, 25.01], [11.88, 6.47, 25.04], [7.11, 4.21, 25.4], [3.97, 4.17, 25.41], [10.26, 4.18, 25.42], [0.79, 4.14, 25.44], [5.67, 1.76, 26.15], [8.24, 1.75, 26.32], [5.56, 1.45, 2.29], [8.79, 1.42, 2.4], [2.38, 1.4, 2.48], [11.9, 1.39, 2.52], [7.16, 3.56, 3.09], [3.97, 3.56, 3.1], [10.34, 3.55, 3.12], [0.8, 3.54, 3.14], [5.57, 5.71, 3.7], [8.74, 5.7, 3.74], [2.39, 5.69, 3.76], [11.9, 5.69, 3.78], [7.15, 0.72, 4.45], [3.99, 0.71, 4.48], [10.31, 0.71, 4.51], [0.81, 0.71, 4.53], [5.56, 2.86, 5.18], [8.74, 2.86, 5.21], [2.39, 2.85, 5.23], [11.9, 2.86, 5.26], [7.15, 4.99, 5.87], [3.98, 4.99, 5.88], [10.32, 4.99, 5.9], [0.81, 4.98, 5.91], [5.56, 0.03, 6.57], [8.73, 0.02, 6.6], [2.39, 7.1, 6.61], [11.9, 7.1, 6.65], [7.15, 2.14, 7.31], [3.97, 2.14, 7.32], [10.31, 2.14, 7.35], [0.8, 2.14, 7.36], [5.56, 4.27, 7.96], [8.73, 4.28, 8.0], [2.39, 4.28, 8.01], [11.9, 4.27, 8.05], [7.15, 6.42, 8.7], [3.97, 6.42, 8.7], [10.32, 6.4, 8.76], [0.8, 6.4, 8.76], [5.56, 1.45, 9.43], [8.74, 1.43, 9.45], [2.37, 1.43, 9.46], [11.89, 1.4, 9.53], [7.13, 3.57, 10.09], [3.98, 3.57, 10.1], [10.3, 3.56, 10.14], [0.81, 3.56, 10.14], [5.56, 5.71, 10.67], [8.68, 5.72, 10.78], [2.43, 5.72, 10.8], [11.89, 5.66, 10.95], [7.15, 0.79, 11.65], [3.96, 0.78, 11.65], [10.33, 0.66, 11.78], [0.77, 0.65, 11.78], [5.55, 2.98, 12.18], [8.7, 2.94, 12.18], [2.4, 2.94, 12.18], [11.89, 2.96, 12.2], [6.91, 5.28, 12.99], [4.21, 5.26, 13.01], [9.4, 5.41, 13.28], [1.72, 5.39, 13.3], [11.89, 5.32, 13.58], [7.16, 2.89, 14.29], [3.92, 2.87, 14.3], [10.31, 2.89, 14.3], [0.77, 2.88, 14.31], [5.54, 0.54, 14.58], [8.69, 0.66, 14.76], [2.38, 0.66, 14.77], [11.87, 0.71, 14.81], [7.18, 5.6, 15.59], [3.88, 5.61, 15.6], [10.3, 5.68, 15.75], [0.77, 5.68, 15.76], [5.53, 3.5, 16.33], [8.73, 3.51, 16.36], [2.34, 3.51, 16.37], [11.88, 3.53, 16.39], [7.12, 1.36, 16.97], [3.94, 1.36, 16.98], [10.29, 1.38, 17.02], [0.78, 1.38, 17.03], [5.53, 6.36, 17.67], [8.7, 6.36, 17.74], [2.37, 6.36, 17.75], [11.87, 6.37, 17.78], [7.12, 4.22, 18.43], [3.94, 4.22, 18.44], [10.29, 4.23, 18.49], [0.78, 4.23, 18.5], [5.53, 2.09, 19.11], [8.7, 2.1, 19.13], [2.36, 2.1, 19.14], [11.87, 2.1, 19.16], [7.11, 7.06, 19.82], [3.94, 7.06, 19.84], [10.28, -0.01, 19.88], [0.78, -0.01, 19.89], [5.53, 4.95, 20.55], [8.7, 4.95, 20.58], [2.36, 4.95, 20.59], [11.87, 4.96, 20.61], [7.11, 2.82, 21.21], [3.94, 2.82, 21.23], [10.28, 2.82, 21.27], [0.78, 2.82, 21.29], [5.53, 0.68, 21.94], [8.7, 0.68, 21.96], [2.35, 0.69, 21.99], [11.87, 0.69, 22.02], [7.11, 5.67, 22.68], [3.94, 5.67, 22.7], [10.28, 5.68, 22.73], [0.77, 5.69, 22.76], [5.54, 3.52, 23.33], [8.68, 3.54, 23.35], [2.37, 3.54, 23.37], [11.86, 3.54, 23.38], [7.11, 1.37, 23.95], [3.96, 1.39, 23.98], [10.23, 1.41, 24.08], [0.78, 1.44, 24.17], [5.55, 6.85, 12.59]], "top_of_the_easiest_route_A": [[3.17, 1.64, 0.0], [10.77, 1.75, 0.14], [0.67, 1.76, 0.32], [5.54, 4.14, 1.03], [8.75, 4.18, 1.05], [2.37, 4.17, 1.06], [11.91, 4.21, 1.06], [7.13, 6.47, 1.43], [4.02, 6.43, 1.46], [10.3, 6.39, 1.52], [0.83, 6.36, 1.56], [5.5, 6.36, 24.9], [8.72, 6.39, 24.95], [2.32, 6.43, 25.01], [11.88, 6.47, 25.04], [7.11, 4.21, 25.4], [3.97, 4.17, 25.41], [10.26, 4.18, 25.42], [0.79, 4.14, 25.44], [5.67, 1.76, 26.15], [8.24, 1.75, 26.32], [5.57, 1.44, 2.3], [8.79, 1.41, 2.39], [2.39, 1.39, 2.48], [11.91, 1.38, 2.52], [7.16, 3.54, 3.09], [3.98, 3.54, 3.11], [10.34, 3.54, 3.11], [0.81, 3.52, 3.13], [5.58, 5.7, 3.71], [8.74, 5.69, 3.73], [2.41, 5.68, 3.77], [11.92, 5.67, 3.77], [7.16, 0.7, 4.46], [4.01, 0.69, 4.49], [10.32, 0.69, 4.5], [0.83, 0.68, 4.52], [5.58, 2.83, 5.19], [8.74, 2.83, 5.2], [2.42, 2.83, 5.24], [11.92, 2.83, 5.24], [7.16, 4.96, 5.87], [4.0, 4.96, 5.89], [10.33, 4.96, 5.88], [0.84, 4.96, 5.9], [5.58, -0.01, 6.6], [8.73, -0.01, 6.59], [2.43, 7.07, 6.63], [11.92, 7.07, 6.62], [7.16, 2.1, 7.32], [4.0, 2.1, 7.34], [10.33, 2.1, 7.31], [0.84, 2.1, 7.34], [5.58, 4.23, 8.01], [8.74, 4.23, 7.98], [2.43, 4.23, 8.03], [11.92, 4.23, 8.0], [7.16, 6.37, 8.71], [4.01, 6.36, 8.76], [10.33, 6.37, 8.7], [0.86, 6.37, 8.74], [5.58, 1.37, 9.49], [8.75, 1.38, 9.44], [2.43, 1.37, 9.52], [11.93, 1.38, 9.45], [7.18, 3.52, 10.1], [4.0, 3.52, 10.12], [10.33, 3.5, 10.07], [0.82, 3.51, 10.12], [5.65, 5.65, 10.86], [8.73, 5.68, 10.7], [2.41, 5.62, 10.92], [11.93, 5.67, 10.7], [7.13, 0.68, 11.7], [3.97, 0.6, 11.8], [10.33, 0.7, 11.68], [0.87, 0.64, 11.77], [5.57, 2.92, 12.18], [8.72, 2.84, 12.16], [2.38, 2.96, 12.2], [11.92, 2.82, 12.17], [7.66, 5.27, 13.19], [5.11, 5.39, 13.39], [10.31, 4.99, 12.67], [2.54, 5.36, 13.56], [12.75, 5.44, 13.2], [7.05, 2.91, 14.29], [3.93, 2.92, 14.3], [10.31, 2.9, 14.32], [0.81, 2.94, 14.3], [5.5, 0.71, 14.77], [8.62, 0.72, 14.74], [2.34, 0.75, 14.8], [11.86, 0.69, 14.79], [7.02, 5.7, 15.67], [3.92, 5.73, 15.78], [10.24, 5.67, 15.46], [0.76, 5.72, 15.71], [5.48, 3.56, 16.37], [8.67, 3.58, 16.33], [2.35, 3.58, 16.38], [11.85, 3.58, 16.34], [7.08, 1.42, 17.02], [3.91, 1.43, 17.03], [10.26, 1.41, 16.97], [0.74, 1.43, 17.01], [5.5, 6.42, 17.77], [8.68, 6.41, 17.7], [2.32, 6.41, 17.77], [11.82, 6.4, 17.72], [7.09, 4.27, 18.45], [3.91, 4.27, 18.5], [10.26, 4.28, 18.42], [0.74, 4.27, 18.48], [5.5, 2.14, 19.14], [8.68, 2.14, 19.12], [2.33, 2.14, 19.16], [11.84, 2.14, 19.13], [7.11, 7.1, 19.84], [3.91, 7.1, 19.87], [10.27, 0.02, 19.84], [0.74, 0.02, 19.88], [5.51, 4.98, 20.58], [8.69, 4.99, 20.56], [2.33, 4.99, 20.6], [11.84, 4.99, 20.59], [7.1, 2.86, 21.22], [3.92, 2.85, 21.25], [10.26, 2.86, 21.24], [0.75, 2.86, 21.28], [5.51, 0.71, 21.95], [8.7, 0.71, 21.96], [2.32, 0.71, 22.0], [11.85, 0.72, 22.0], [7.11, 5.69, 22.69], [3.93, 5.69, 22.72], [10.27, 5.7, 22.72], [0.75, 5.71, 22.76], [5.53, 3.54, 23.34], [8.67, 3.55, 23.34], [2.36, 3.55, 23.37], [11.84, 3.56, 23.37], [7.11, 1.39, 23.95], [3.95, 1.4, 23.99], [10.22, 1.42, 24.07], [0.76, 1.45, 24.17], [9.3, -0.41, 13.18]]}, "notes_on_the_results": {"doubts": ["For C as an interstitial, at the boundary: its highest hop along [001] moves 6 atoms at once, by 6.8 Å in all, in a cell only 7.1 Å wide, so its barrier may depend on that width."]}, "run_times": ["search for forms and paths on the learned potential PET-MAD, 16 runs (128 to 147 atoms): 2 to 1,342 s each on 8 vCPUs (AMD EPYC, Intel Xeon).", "search for forms and paths on the learned potential PET-MAD (147 atoms): 6,948 s on 16 vCPUs (AMD EPYC).", "force constants on the learned potential PET-MAD, from which DFT's optimiser starts, 12 runs (146 to 147 atoms): 43 to 150 s each on 8 vCPUs (AMD EPYC, Intel Xeon).", "r²SCAN relaxations of forms, paths and saddles in the DFT code, 15 runs (146 to 147 atoms): 12 to 218 s each on one H100.", "r²SCAN single point, with a search for lower electronic states, in the DFT code, 20 runs (129 to 147 atoms): 33 to 52 s each on one H100.", "PBEsol stresses of the perfect crystal, for its lattice, in the DFT code (1 atoms): 4 s on 16 vCPUs (AMD EPYC).", "PBEsol single point, with a search for lower electronic states, in the DFT code, 7 runs (146 to 147 atoms): 22 to 31 s each on one H100.", "RPBE stresses of the perfect crystal, for its lattice, in the DFT code (1 atoms): 5 s on 16 vCPUs (AMD EPYC).", "RPBE single point, with a search for lower electronic states, in the DFT code, 7 runs (146 to 147 atoms): 20 to 31 s each on one H100.", "r²SCAN relaxations of forms, paths and saddles in the DFT code, 3 runs (128 to 129 atoms): 178 to 253 s each on 8 vCPUs (AMD EPYC).", "r²SCAN single point, with a search for lower electronic states, in the DFT code, 2 runs (128 atoms): 259 to 277 s each on 16 vCPUs (AMD EPYC).", "PBEsol single point, with a search for lower electronic states, in the DFT code, 3 runs (128 to 129 atoms): 14 to 18 s each on one H200.", "RPBE single point, with a search for lower electronic states, in the DFT code, 3 runs (128 to 129 atoms): 14 to 17 s each on one H200.", "r²SCAN single point, with a search for lower electronic states, in the DFT code (129 atoms): 34 s on one H200.", "PBEsol single point, with a search for lower electronic states, in the DFT code (128 atoms): 101 s on 16 vCPUs (AMD EPYC).", "RPBE single point, with a search for lower electronic states, in the DFT code (128 atoms): 89 s on 16 vCPUs (AMD EPYC)."]}